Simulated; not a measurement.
{"material": "P2₁/c Co₂Al₉(001) on P-4m2 InGaAs₂(100) [zincblende (110)]", "family": "metals on semiconductors and insulators", "design": {"substrate": "InGaAs2", "film": "Co2Al9", "fit": 1}, "method": "One abrupt interface between two stoichiometric slabs in vacuum, at 0 K, with the film strained to the substrate. Indices are on the axes of each space group's standard setting. Each crystal was relaxed beforehand in r²SCAN+rVV10 in VASP. The learned potential PET-MAD ranked its faces and endings, and with D3 chose the arrangement, and but for magnetic metals and some other magnets set the film's thinning and inner displacements and each slab's far face, which DFT holds as they are. r²SCAN+rVV10 in our DFT code (PAW, 480 eV, dipole correction) relaxed up to 6 Å on each side of the interface, and the same atoms of each slab alone, for up to three pairs of endings. The values are those of the pair with the highest work of separation less the cost of its two cuts, which is the potential's less what the bare slabs gain in DFT. Band edges are those of the unstrained bulk crystals in HSE06, plus any spin–orbit shift from r²SCAN in VASP, lined up by the atoms' potentials in each slab's middle, and followed to the interface along any field there.", "check_against_measurements": {"summary": "The barriers were compared with published measurements on 249 pairs, whatever face was measured and with a pair's two barriers related by its measured gap, and were 0.45 eV off for electrons and 0.53 for holes (root mean square), with the largest misses on wide gaps. Their differences between two substrates under one metal beat predicting none, though for electrons only narrowly without the gaps of over 5 eV, but those between two metals on one substrate didn't: they were 0.44 eV off against 0.38, though 70% of those measured at 0.2 eV or more had the right sign. The works were compared with those of 62 pairs, mostly from liquid drops on ceramics or glass and then raised by 28% (the median by which the solid metals' calculated surface energies exceed their liquids' measured surface tensions), and were 0.76 J/m² too high on average, most of all on nitrides, SiC and diamond, and their differences were worse than predicting none (1.04 against 0.54 J/m²). The dipole is unchecked. Where two metals' barriers were calculated to differ by 0.65 eV or more, the measured difference was typically a third of that, so a ranking of metals is the calculation's, and may not hold in real contacts. The 25 electron barriers that were calculated at 0.6 eV or less, with 1.5 eV or more for holes, were 0.5 eV too low on average. About a fifth of the library was added after this comparison: most of its magnets, ordered alloys and semimetals, every crystal of over 24 atoms, and those with Pr, Nd or a noble gas. Eleven electron barriers with those metals, seven of them Cr's, were then 0.77 eV off, or 0.43 without Cr on BN, which was 2.2 eV too low. Three more were stopped unfinished.", "properties": {"electron barrier": {"bar": "missed, with an error in a change of substrate of 0.63 eV, against a bar of 0.40 and 1.31 for predicting no change", "least_change_taken_as_resolved": "0.65 eV"}, "hole barrier": {"bar": "missed, with an error in a change of substrate of 0.80 eV, against a bar of 0.40 and 1.71 for predicting no change", "least_change_taken_as_resolved": "0.8 eV"}}, "failed": {"a barrier's change between two metals on one substrate": "an error of 0.44 eV, against a bar of 0.40 and 0.38 for predicting no change", "work of separation": "an error in a change of 1.04 J/m², against a bar of 0.45 and 0.54 for predicting no change"}}, "known_limit": "Against measurements of liquid metals on crystals with a gap, this method's works of separation did worse than predicting no change. They are those of ideal, clean faces, and can be many times the measured ones, above all on diamond, SiC and nitrides.", "warnings": ["Under this face, InGaAs₂'s ordered cell has planes with unlike shares of In and Ga, where a random alloy's are alike. So its bare levels and the values belong to this ordering and ending, and needn't be the alloy's.", "InGaAs₂ is a small ordered cell, which stands for a crystal whose mixed atoms are usually disordered. Its gap and band edges may differ from a random one's by a few tenths of an eV.", "Nothing tests how far the two crystals would react in time, or whether this interface could be grown. Other faces, endings or oxygen contents can give very different values."], "caution": "Some of these results are doubtful; see the notes after them.", "substrate": {"formula": "InGaAs2", "space_group": "P-4m2", "lattice_lengths_A": [4.129, 4.129, 5.929], "face": "(100)", "cells_in_the_ending": 1, "outer_planes_before_relaxing": "GaAs, InAs at 2.1 Å", "on_the_relaxed_bare_face": "each element's outermost atom lies at a depth of 0.0 Å for As, 0.8 Å for Ga and 2.2 Å for In", "hse06_gap_eV": 0.56, "r2scan_rvv10_gap_without_spin_orbit_coupling_eV": 0.33, "spin_orbit_coupling_included": true, "bare_ionisation_energy_eV": 5.18, "bare_electron_affinity_eV": 4.62}, "film": {"formula": "Co2Al9", "space_group": "P2_1/c", "lattice_lengths_A": [6.127, 6.216, 8.448], "face": "(001)", "cells_in_the_ending": 1, "outer_planes_before_relaxing": "Co, Al₂ at 0.5 Å, Al₂ at 0.9 Å, Co at 1.4 Å", "on_the_relaxed_bare_face": "each element's outermost atom lies at a depth of 0.0 Å for Co and 0.1 Å for Al", "note": "The lattice lengths are the unstrained crystal's, and the bare levels the strained film's.", "bare_work_function_eV": 4.43}, "fit": "2 cells of Co₂Al₉(001) on 3 of InGaAs₂(100), with [100] along [001], in 73.4 Å² and 138 atoms; the film is strained by −0.4% and −3.2% in the plane and +1.1% along its normal", "values": {"electron_barrier_eV": 0.15, "hole_barrier_eV": 0.41, "work_of_separation_J_per_m2": 1.49, "shortest_distance_across_A": 2.26, "interface_dipole_eV": -0.33}, "standard_errors": {"electron_barrier_eV": 0.2, "hole_barrier_eV": 0.2, "interface_dipole_eV": 0.2}, "definitions": {"electron_barrier_eV": "The substrate's conduction edge less the Fermi level.", "hole_barrier_eV": "The Fermi level less the substrate's valence edge.", "work_of_separation_J_per_m2": "The energy to part the interface into two relaxed slabs, with the film still strained.", "shortest_distance_across_A": "The shortest distance between an atom of the substrate and one of the film.", "interface_dipole_eV": "How far joining raises the film's levels against the substrate's, from where a common vacuum level puts them.", "standard_errors": "Rough allowances for tied endings, a field in a slab, charge in r²SCAN's bands or a semimetal's gap on the k-mesh. They aren't statistical, and leave out the method's own error."}, "search": ["the learned potential PET-MAD, with D3's dispersion, relaxed 64 placings of 4 pairs of endings, and has a work of separation of 1.57 J/m² for this one", "InGaAs₂ ends, before relaxing and in one cell of its face, in GaAs, InAs at 2.1 Å", "Co₂Al₉ ends, before relaxing and in one cell of its face, in Co, Al₂ at 0.5 Å, Al₂ at 0.9 Å, Co at 1.4 Å", "InGaAs₂'s indices are on its ordered cell's axes, and its (100) is the (110) face of its parent zincblende"], "other_endings": ["in the same DFT with InGaAs₂ ending in InAs, GaAs at 2.1 Å, which ranks 0.09 J/m² behind: electron barrier −0.06 eV, hole barrier 0.62 eV, dipole +0.12 eV and work of separation 1.41 J/m², with a bare ionisation energy of 4.94 eV for InGaAs₂ and Co–As nearest across (its joined cell's furthest atom, of In, moved 0.84 Å; less sure, for charge in r²SCAN's own bands and a negative barrier)", "in the same DFT with InGaAs₂ ending in InAs, GaAs at 2.1 Å and Co₂Al₉ ending in Al, Al₃ at 0.4 Å, Al at 0.7 Å, Co at 1.8 Å, which ranks 0.34 J/m² behind: electron barrier 0.05 eV, hole barrier 0.51 eV, dipole −0.26 eV and work of separation 1.20 J/m², with a bare ionisation energy of 4.94 eV for InGaAs₂, a bare work function of 4.17 eV for Co₂Al₉ and Al–As nearest across (its joined cell's furthest atom, of In, moved 0.44 Å; less sure, for charge in r²SCAN's own bands)"], "bonding": "shortest distance across 2.26 Å (Co–As, the film's atom first); contacts within 1.17 times their covalent radii and 0.7 Å of both atoms' shortest: Co–As 4.1 per nm² at 2.26–2.42 Å, Co–Ga 4.1 per nm² at 2.42–2.50 Å, Al–As 9.5 per nm² at 2.44–2.74 Å, Al–Ga 6.8 per nm² at 2.59–2.76 Å, Co–In 1.4 per nm² at 2.60 Å", "structure": {"cell_A": [[0.0, 5.929, 0.0], [-12.386, 0.0, 0.0], [0.0, 0.0, 50.4]], "symbols": "In As Ga As In As Ga As In As Ga As In As Ga As In As Ga As In As Ga As In As Ga As In As Ga As In As Ga As In As Ga As In As Ga As In As Ga As In As Ga As In As Ga As In As Ga As In As Ga As In As Ga As In As Ga As Al Al Al Al Al Co Al Al Al Al Co Al Al Al Al Al Co Al Al Al Al Co Al Al Al Al Al Co Al Al Al Al Co Al Al Al Al Al Co Al Al Al Al Co Al Al Al Al Al Co Al Al Al Al Co Al Al Al Al Al Co Al Al Al Al Co", "substrate_atoms": 72, "positions_from_the_learned_potential_A": [[-8.26, 5.51, 8.09], [-6.2, 4.1, 7.45], [-6.19, 2.98, 9.65], [-8.26, 1.6, 9.7], [-8.26, 5.92, 11.79], [-6.19, 4.31, 11.76], [-6.19, 2.96, 13.84], [-8.26, 1.6, 13.84], [-8.26, 0.0, 15.9], [-6.19, 4.33, 15.9], [-6.19, 2.96, 17.97], [-8.26, 1.6, 17.97], [-8.26, 0.0, 20.03], [-6.19, 4.33, 20.03], [-6.19, 2.96, 22.09], [-8.26, 1.6, 22.09], [-8.26, 0.0, 24.16], [-6.19, 4.33, 24.16], [-6.21, 2.9, 26.1], [-8.31, 1.7, 26.1], [-8.24, 0.02, 28.01], [-6.24, 4.3, 28.05], [-5.77, 3.14, 30.11], [-8.26, 1.42, 30.23], [-4.13, 5.51, 8.09], [-2.07, 4.1, 7.45], [-2.06, 2.98, 9.65], [-4.13, 1.6, 9.7], [-4.13, 5.92, 11.79], [-2.06, 4.31, 11.76], [-2.06, 2.96, 13.84], [-4.13, 1.6, 13.84], [-4.13, 0.0, 15.9], [-2.06, 4.33, 15.9], [-2.06, 2.96, 17.97], [-4.13, 1.6, 17.97], [-4.13, 0.0, 20.03], [-2.06, 4.33, 20.03], [-2.06, 2.96, 22.09], [-4.13, 1.6, 22.09], [-4.13, 0.0, 24.16], [-2.06, 4.33, 24.16], [-1.93, 2.91, 26.24], [-4.09, 1.68, 26.14], [-4.07, 5.74, 27.89], [-2.03, 4.23, 28.39], [-3.28, 3.56, 30.46], [-4.24, 1.02, 30.25], [-0.01, 5.51, 8.09], [-10.33, 4.1, 7.45], [-10.32, 2.98, 9.65], [-12.39, 1.6, 9.7], [-12.38, 5.92, 11.79], [-10.32, 4.31, 11.76], [-10.32, 2.96, 13.84], [0.0, 1.6, 13.84], [0.0, 0.0, 15.9], [-10.32, 4.33, 15.9], [-10.32, 2.96, 17.97], [0.0, 1.6, 17.97], [0.0, 0.0, 20.03], [-10.32, 4.33, 20.03], [-10.32, 2.96, 22.09], [0.0, 1.6, 22.09], [0.0, 0.0, 24.16], [-10.32, 4.33, 24.16], [-10.46, 2.95, 26.26], [-12.39, 1.4, 26.48], [-0.06, 0.03, 29.06], [-10.31, 4.48, 28.26], [-9.52, 3.65, 30.46], [-12.01, 2.69, 30.34], [-11.27, 2.48, 42.95], [-10.03, 4.96, 42.81], [-8.71, 1.23, 42.84], [-7.43, 3.67, 42.72], [-6.32, 0.15, 42.31], [-9.41, 3.08, 41.49], [-10.43, 1.02, 40.77], [-11.53, 3.96, 40.71], [-8.42, 5.12, 40.56], [-7.38, 2.09, 40.53], [-6.29, 0.08, 39.88], [-9.35, 3.01, 38.93], [-10.54, 5.41, 38.53], [-11.76, 1.81, 38.52], [-6.8, 4.13, 38.46], [-7.98, 0.61, 38.17], [-11.02, 3.51, 37.12], [-9.95, 1.48, 36.57], [-8.92, 4.4, 36.58], [-5.78, 5.59, 36.3], [-6.84, 2.52, 36.22], [-7.93, 0.5, 35.71], [-11.07, 3.43, 34.59], [-9.86, 5.79, 34.27], [-8.7, 2.16, 34.27], [-7.48, 4.49, 34.41], [-6.27, 0.93, 33.94], [-9.35, 3.89, 32.86], [-10.33, 1.68, 32.14], [-11.51, 4.76, 32.16], [-8.16, 5.72, 32.06], [-7.21, 3.05, 32.23], [-6.26, 1.1, 31.49], [-5.07, 2.48, 42.95], [-3.84, 4.96, 42.81], [-2.52, 1.23, 42.84], [-1.24, 3.67, 42.72], [-0.12, 0.15, 42.31], [-3.21, 3.08, 41.49], [-4.24, 1.02, 40.77], [-5.34, 3.96, 40.71], [-2.23, 5.12, 40.56], [-1.19, 2.09, 40.53], [-0.1, 0.08, 39.88], [-3.15, 3.01, 38.93], [-4.35, 5.41, 38.53], [-5.57, 1.81, 38.52], [-0.61, 4.13, 38.46], [-1.78, 0.61, 38.17], [-4.83, 3.51, 37.12], [-3.75, 1.47, 36.62], [-2.7, 4.39, 36.52], [-11.98, 5.53, 36.24], [-0.6, 2.53, 36.23], [-1.73, 0.51, 35.72], [-4.91, 3.56, 34.65], [-3.63, 5.88, 34.28], [-2.48, 2.31, 34.45], [-1.22, 4.61, 34.19], [-0.02, 1.03, 33.94], [-3.16, 3.96, 32.87], [-4.32, 1.96, 32.57], [-5.2, 4.95, 32.03], [-2.24, 5.92, 31.84], [-1.29, 2.78, 32.12], [-0.11, 0.84, 31.56]], "relaxed_positions_A": [[-8.26, 5.51, 8.09], [-6.2, 4.1, 7.45], [-6.19, 2.98, 9.65], [-8.26, 1.6, 9.7], [-8.26, 5.92, 11.79], [-6.19, 4.31, 11.76], [-6.19, 2.96, 13.84], [-8.26, 1.6, 13.84], [-8.26, 0.0, 15.9], [-6.19, 4.33, 15.9], [-6.19, 2.96, 17.97], [-8.26, 1.6, 17.97], [-8.26, 0.0, 20.03], [-6.19, 4.33, 20.03], [-6.19, 2.96, 22.09], [-8.26, 1.6, 22.09], [-8.26, 0.0, 24.16], [-6.19, 4.33, 24.16], [-6.2, 2.9, 26.09], [-8.31, 1.72, 26.08], [-8.24, 0.04, 27.98], [-6.26, 4.29, 28.04], [-5.72, 3.13, 30.11], [-8.27, 1.4, 30.21], [-4.13, 5.51, 8.09], [-2.07, 4.1, 7.45], [-2.06, 2.98, 9.65], [-4.13, 1.6, 9.7], [-4.13, 5.92, 11.79], [-2.06, 4.31, 11.76], [-2.06, 2.96, 13.84], [-4.13, 1.6, 13.84], [-4.13, 0.0, 15.9], [-2.06, 4.33, 15.9], [-2.06, 2.96, 17.97], [-4.13, 1.6, 17.97], [-4.13, 0.0, 20.03], [-2.06, 4.33, 20.03], [-2.06, 2.96, 22.09], [-4.13, 1.6, 22.09], [-4.13, 0.0, 24.16], [-2.06, 4.33, 24.16], [-1.92, 2.91, 26.24], [-4.08, 1.68, 26.14], [-4.1, 5.73, 27.88], [-2.04, 4.24, 28.38], [-3.29, 3.65, 30.49], [-4.22, 0.92, 30.28], [-0.01, 5.51, 8.09], [-10.33, 4.1, 7.45], [-10.32, 2.98, 9.65], [-12.39, 1.6, 9.7], [-12.38, 5.92, 11.79], [-10.32, 4.31, 11.76], [-10.32, 2.96, 13.84], [0.0, 1.6, 13.84], [0.0, 0.0, 15.9], [-10.32, 4.33, 15.9], [-10.32, 2.96, 17.97], [0.0, 1.6, 17.97], [0.0, 0.0, 20.03], [-10.32, 4.33, 20.03], [-10.32, 2.96, 22.09], [0.0, 1.6, 22.09], [0.0, 0.0, 24.16], [-10.32, 4.33, 24.16], [-10.46, 2.95, 26.25], [-12.38, 1.39, 26.5], [-0.05, -0.01, 29.13], [-10.29, 4.46, 28.26], [-9.48, 3.65, 30.46], [-12.03, 2.74, 30.39], [-11.27, 2.49, 43.02], [-10.04, 4.97, 42.88], [-8.72, 1.24, 42.91], [-7.44, 3.68, 42.79], [-6.33, 0.16, 42.38], [-9.41, 3.09, 41.55], [-10.44, 1.03, 40.83], [-11.54, 3.97, 40.78], [-8.43, 5.13, 40.63], [-7.39, 2.1, 40.6], [-6.3, 0.09, 39.95], [-9.36, 3.02, 39.0], [-10.55, 5.42, 38.6], [-11.77, 1.82, 38.59], [-6.81, 4.14, 38.53], [-7.99, 0.62, 38.24], [-11.03, 3.52, 37.19], [-9.98, 1.48, 36.59], [-8.93, 4.41, 36.63], [-5.79, 5.58, 36.34], [-6.84, 2.54, 36.27], [-7.95, 0.52, 35.75], [-11.08, 3.46, 34.61], [-9.86, 5.8, 34.29], [-8.7, 2.19, 34.3], [-7.5, 4.52, 34.43], [-6.27, 0.95, 33.96], [-9.35, 3.9, 32.87], [-10.34, 1.68, 32.15], [-11.52, 4.79, 32.14], [-8.15, 5.72, 32.04], [-7.2, 3.06, 32.24], [-6.25, 1.11, 31.5], [-5.08, 2.49, 43.02], [-3.85, 4.97, 42.88], [-2.53, 1.24, 42.91], [-1.25, 3.68, 42.79], [-0.13, 0.16, 42.38], [-3.22, 3.09, 41.55], [-4.25, 1.03, 40.83], [-5.35, 3.97, 40.78], [-2.24, 5.13, 40.63], [-1.2, 2.1, 40.6], [-0.11, 0.09, 39.95], [-3.16, 3.02, 39.0], [-4.36, 5.42, 38.6], [-5.58, 1.82, 38.59], [-0.62, 4.14, 38.53], [-1.79, 0.62, 38.24], [-4.84, 3.52, 37.19], [-3.77, 1.47, 36.65], [-2.72, 4.4, 36.57], [-11.99, 5.52, 36.28], [-0.61, 2.54, 36.28], [-1.74, 0.52, 35.78], [-4.91, 3.57, 34.67], [-3.63, 5.88, 34.31], [-2.49, 2.3, 34.48], [-1.24, 4.59, 34.26], [-0.04, 1.01, 33.96], [-3.16, 3.97, 32.93], [-4.28, 1.96, 32.56], [-5.18, 4.96, 32.02], [-2.21, 5.92, 31.89], [-1.3, 2.78, 32.17], [-0.11, 0.88, 31.57]], "largest_force_eV_per_A": 0.018}, "notes_on_the_results": {"warnings": ["The Fermi level has reached r²SCAN's own conduction band, whose carriers hold it back, so the barriers are less sure. The edges are read just behind the relaxed atoms.", "The joined cell has rearranged, moving an atom of Ga in InGaAs₂ by 1.4 Å, and another search could end elsewhere."]}, "run_times": ["structure search with the learned potential PET-MAD and D3 (138 atoms): 396 s on 16 vCPUs (AMD EPYC).", "r²SCAN+rVV10 potentials and edges of a bulk crystal in our DFT code (4 atoms): 6 s on 16 vCPUs (AMD EPYC).", "HSE06 band edges of a bulk crystal in our DFT code (4 atoms): 7 s on 16 vCPUs (AMD EPYC).", "r²SCAN+rVV10 relaxation of a slab in our DFT code, 7 runs (66 to 138 atoms): 77 to 637 s each on 16 vCPUs (AMD EPYC, Intel Xeon).", "r²SCAN+rVV10 single point of a slab in our DFT code, 7 runs (66 to 138 atoms): 57 to 807 s each on 16 vCPUs (AMD EPYC)."]}